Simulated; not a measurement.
{"material": "amorphous Si₈₈Sc₁₂ oxide", "family": "silicate, aluminate and oxynitride glasses", "design": {"Al": 0, "Mg": 0, "Sr": 0, "La": 0, "Y": 0, "Sc": 12, "Ta": 0, "Ti": 0, "nitrogen": 0}, "nominal_atomic_percent": {"Si": 29.93, "Sc": 4.08, "O": 65.99}, "method": "One small cell of this glass, which a learned potential quenched from the melt. r²SCAN in the DFT code relaxed the atoms without spin, in a cell whose volume the potential had set, and HSE06 was run on the result. A gap lies between a cell's highest filled and lowest empty levels at Γ, so tail and defect states count. The formation energy is from the elements' crystals and O₂ and N₂ molecules, with no correction. The quench is many orders of magnitude faster than any real melt's, and the glass has no hydrogen or pores, so a deposited film may be denser or lighter. This composition may crystallise or unmix when it is really melted.", "check_against_measurements": "None of these values has been checked against measurements.", "atoms_in_the_cell": {"O": 53, "Sc": 2, "Si": 25}, "shows_crystalline_order": false, "formation_energy_ev_per_atom": -2.968, "r2scan_gap_ev": 5.187, "hse06_gap_ev": 6.551, "relaxation": {"converged": true, "steps": 6, "energy_change_ev": -0.086, "largest_force_left_ev_per_angstrom": 0.028}, "structure_from_the_learned_potential": {"cubic_cell_side_angstrom": 10.647, "positions_angstrom": {"O": [[0.206, 7.193, 2.844], [0.727, 1.758, 2.965], [8.107, 9.105, 9.367], [4.887, 2.848, 0.128], [0.09, 7.493, 5.603], [7.171, 4.479, 3.534], [7.1, 1.886, 9.496], [4.347, 6.429, 7.435], [7.094, 6.126, 7.685], [9.753, 1.56, 5.224], [7.347, 3.871, 0.462], [9.088, 0.8, 2.913], [5.381, 5.416, 9.611], [7.71, 1.54, 6.988], [1.703, 7.346, 0.813], [4.272, 10.356, 5.2], [4.381, 1.87, 6.758], [3.103, 4.307, 6.507], [2.994, 2.484, 1.961], [9.704, 5.657, 7.226], [9.535, 3.489, 3.509], [2.954, 4.775, 0.621], [2.909, 6.727, 5.315], [7.488, 10.528, 5.232], [6.769, 1.502, 1.43], [2.573, 2.118, 4.676], [10.59, 9.522, 1.847], [9.723, 1.734, 8.66], [4.927, 4.219, 2.301], [5.981, 10.116, 0.057], [8.22, 3.788, 8.062], [5.779, 7.907, 9.505], [9.627, 10.367, 6.997], [3.899, 8.376, 3.511], [5.165, 6.111, 4.103], [7.818, 9.633, 1.797], [9.912, 7.803, 0.181], [1.609, 6.344, 7.468], [5.109, 3.558, 4.848], [5.42, 10.324, 2.711], [10.24, 7.901, 8.215], [10.561, 10.059, 9.464], [4.266, 7.033, 0.798], [5.544, 4.073, 7.391], [2.827, 0.095, 3.048], [9.016, 5.341, 1.75], [5.978, 10.026, 8.016], [9.033, 6.087, 4.254], [6.857, 6.46, 0.837], [1.379, 0.701, 7.56], [9.198, 8.846, 3.928], [8.716, 5.681, 9.744], [2.843, 6.112, 2.822]], "Sc": [[2.737, 0.879, 6.143], [5.906, 0.351, 6.376]], "Si": [[8.209, 2.242, 8.383], [9.942, 1.948, 3.647], [2.885, 6.306, 1.219], [6.491, 9.341, 9.361], [4.493, 3.443, 6.345], [6.498, 10.545, 1.524], [5.596, 5.563, 8.009], [2.309, 1.654, 3.163], [2.971, 5.935, 6.706], [3.912, 3.575, 1.224], [4.138, 9.952, 3.609], [10.568, 0.405, 8.17], [9.184, 9.858, 2.641], [0.109, 6.874, 7.106], [8.0, 5.339, 0.51], [9.955, 7.419, 4.183], [0.315, 7.968, 1.416], [8.692, 0.592, 5.995], [6.493, 2.54, 0.219], [8.705, 4.848, 3.274], [3.718, 6.853, 3.944], [8.455, 5.354, 8.172], [9.663, 8.693, 9.488], [5.557, 6.733, 10.556], [5.593, 4.591, 3.705]]}}, "structure_relaxed_by_dft": {"cubic_cell_side_angstrom": 10.647, "positions_angstrom": {"O": [[0.202, 7.166, 2.829], [0.741, 1.727, 2.976], [8.114, 9.092, 9.375], [4.858, 2.842, 0.14], [0.071, 7.483, 5.591], [7.169, 4.464, 3.536], [7.056, 1.878, 9.485], [4.319, 6.444, 7.44], [7.083, 6.134, 7.672], [9.755, 1.549, 5.219], [7.323, 3.867, 0.45], [9.084, 0.789, 2.917], [5.379, 5.42, 9.598], [7.703, 1.553, 6.986], [1.721, 7.35, 0.81], [4.294, 10.374, 5.22], [4.396, 1.905, 6.781], [3.123, 4.352, 6.421], [3.022, 2.504, 2.031], [9.68, 5.631, 7.199], [9.544, 3.479, 3.495], [2.94, 4.775, 0.64], [2.891, 6.807, 5.318], [7.479, 10.538, 5.248], [6.763, 1.501, 1.42], [2.551, 2.069, 4.723], [10.619, 9.511, 1.856], [9.691, 1.726, 8.685], [4.937, 4.265, 2.275], [5.985, 10.095, 0.069], [8.188, 3.79, 8.098], [5.785, 7.896, 9.475], [9.61, 10.386, 7.014], [3.966, 8.386, 3.525], [5.142, 6.072, 4.165], [7.841, 9.632, 1.777], [9.94, 7.814, 0.173], [1.583, 6.315, 7.445], [5.112, 3.501, 4.811], [5.463, 10.342, 2.735], [10.218, 7.88, 8.198], [10.575, 10.051, 9.451], [4.271, 7.034, 0.794], [5.534, 4.12, 7.338], [2.86, 0.09, 3.056], [8.997, 5.322, 1.742], [6.001, 10.038, 8.028], [9.037, 6.066, 4.252], [6.845, 6.458, 0.835], [1.36, 0.72, 7.564], [9.205, 8.831, 3.906], [8.689, 5.691, 9.736], [2.863, 6.13, 2.834]], "Sc": [[2.768, 0.891, 6.206], [5.925, 0.357, 6.392]], "Si": [[8.186, 2.241, 8.392], [9.951, 1.934, 3.65], [2.896, 6.308, 1.231], [6.505, 9.336, 9.37], [4.491, 3.457, 6.309], [6.518, 10.543, 1.525], [5.582, 5.588, 7.997], [2.325, 1.633, 3.191], [2.962, 5.961, 6.683], [3.905, 3.583, 1.238], [4.176, 9.97, 3.629], [10.561, 0.421, 8.179], [9.205, 9.856, 2.623], [0.085, 6.85, 7.09], [7.976, 5.337, 0.499], [9.948, 7.403, 4.165], [0.332, 7.961, 1.412], [8.689, 0.601, 6.004], [6.464, 2.534, 0.208], [8.704, 4.831, 3.264], [3.739, 6.868, 3.961], [8.429, 5.355, 8.167], [9.676, 8.696, 9.48], [5.558, 6.732, 10.544], [5.591, 4.581, 3.702]]}}, "run_times": ["a learned potential's quench at 7 K/ps in LAMMPS, 4 melts to a run, 4 runs (400 atoms): 3,556 to 4,234 s each on 4 vCPUs (AMD EPYC).", "a learned potential's quench of 6 small cells in LAMMPS (82 atoms): 193 s on 4 vCPUs (AMD EPYC).", "r²SCAN relaxation, 6 runs (80 to 82 atoms): 35 to 86 s each on 16 vCPUs (Intel Xeon).", "r²SCAN single point, 6 runs (80 to 82 atoms): 8 to 20 s each on 16 vCPUs (Intel Xeon).", "HSE06 single point, 6 runs (80 to 82 atoms): 18 to 36 s each on 16 vCPUs (Intel Xeon)."]}